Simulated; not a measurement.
{"material": "Ia-3 Sc₂O₃(100) on Cmcm InI(010)", "family": "junctions of semiconductors and insulators", "design": {"substrate": "InI", "film": "Sc2O3", "fit": 1}, "method": "One abrupt interface between two stoichiometric slabs in vacuum, at 0 K, with the film strained to the substrate. Indices are on the axes of each space group's standard setting. Each crystal was relaxed beforehand in r²SCAN+rVV10 in VASP. The learned potential PET-MAD ranked its faces and endings, and with D3 chose the arrangement, and but for magnetic metals and some other magnets set the film's thinning and inner displacements and each slab's far face, which DFT holds as they are. r²SCAN+rVV10 in our DFT code (PAW, 480 eV, dipole correction) relaxed up to 6 Å on each side of the interface, and the same atoms of each slab alone, for up to three pairs of endings. The values are those of the pair with the highest work of separation less the cost of its two cuts, which is the potential's less what the bare slabs gain in DFT. Band edges are those of the unstrained bulk crystals in HSE06, plus any spin–orbit shift from r²SCAN in VASP, lined up by the atoms' potentials in each slab's middle, and followed to the interface along any field there.", "check_against_measurements": {"summary": "The valence offsets were compared with published measurements on 103 pairs, whatever face was measured, and the conduction offsets on 40, many of them derived from measured gaps. They were 0.91 and 0.93 eV off (root mean square). Half of the valence offsets were within 0.38 eV, but 19 missed by over 1 eV, and the worst by 3.9 eV. Sorted afterwards, those with a face that is said to be made neutral by a partly filled plane, or with a warning of a field, did no better than predicting no change, and those with a gap of over 6 eV were about 1.2 eV off. The work and the dipole are unchecked. About a fifth of the library was added after this comparison: most of its magnets, ordered alloys and semimetals, every crystal of over 24 atoms, and those with Pr, Nd or a noble gas.", "properties": {"valence offset": {"bar": "missed, with a mean error in a change of 0.92 eV, against a bar of 0.35 and 1.76 for predicting no change", "least_change_taken_as_resolved": "0.95 eV"}, "conduction offset": {"bar": "missed, with a mean error in a change of 0.70 eV, against a bar of 0.35 and 1.42 for predicting no change", "least_change_taken_as_resolved": "0.95 eV"}}}, "known_limit": "Our DFT code often warns that a k-mesh, which is shifted off Γ, lacks the crystal's symmetry. For 107 bulk crystals with that warning, the HSE06 gaps were within 0.1 eV of VASP's. Its effect on the slabs is untested.", "warnings": ["Only those faces of Sc₂O₃ that have small cells were tried, so it may have one of lower energy.", "Nothing tests how far the two crystals would react in time, or whether this interface could be grown. Other faces, endings or oxygen contents can give very different values."], "caution": "Some of these results are doubtful; see the notes after them.", "substrate": {"formula": "InI", "space_group": "Cmcm", "lattice_lengths_A": [4.852, 12.628, 4.711], "face": "(010)", "cells_in_the_ending": 1, "outer_planes_before_relaxing": "In, I at 0.6 Å", "on_the_relaxed_bare_face": "each element's outermost atom lies at a depth of 0.0 Å for In and 0.6 Å for I", "hse06_gap_eV": 1.42, "r2scan_rvv10_gap_without_spin_orbit_coupling_eV": 1.26, "spin_orbit_coupling_included": true, "bare_ionisation_energy_eV": 4.69, "bare_electron_affinity_eV": 3.27}, "film": {"formula": "Sc2O3", "space_group": "Ia-3", "lattice_lengths_A": [9.841, 9.841, 9.841], "face": "(100)", "cells_in_the_ending": 1, "outer_planes_before_relaxing": "O, Sc₂ at 1.2 Å, Sc₂ at 1.5 Å, O₇ at 2.3 Å (the cut goes through a plane of O₈, and leaves it partly filled, with O)", "on_the_relaxed_bare_face": "each element's outermost atom lies at a depth of 0.0 Å for O and 1.2 Å for Sc", "note": "The lattice lengths are the unstrained crystal's, and the bare levels the strained film's.", "hse06_gap_eV": 5.69, "r2scan_rvv10_gap_without_spin_orbit_coupling_eV": 4.42, "spin_orbit_coupling_included": false, "bare_ionisation_energy_eV": 5.97, "bare_electron_affinity_eV": 0.29}, "fit": "1 cell of Sc₂O₃(100) on 4 of InI(010), with [010] along [001], in 91.4 Å² and 224 atoms; the film is strained by −1.4% and −4.3% in the plane and +2.5% along its normal", "values": {"valence_offset_eV": -3.17, "conduction_offset_eV": 1.09, "work_of_separation_J_per_m2": 1.12, "shortest_distance_across_A": 2.17, "interface_dipole_eV": -1.89, "alignment": "straddling (type I), with the lower conduction edge in InI and the higher valence edge in InI"}, "standard_errors": {}, "definitions": {"valence_offset_eV": "The film's valence edge less the substrate's.", "conduction_offset_eV": "The film's conduction edge less the substrate's.", "work_of_separation_J_per_m2": "The energy to part the interface into two relaxed slabs, with the film still strained.", "shortest_distance_across_A": "The shortest distance between an atom of the substrate and one of the film.", "interface_dipole_eV": "How far joining raises the film's levels against the substrate's, from where a common vacuum level puts them."}, "search": ["the learned potential PET-MAD, with D3's dispersion, relaxed 32 placings of 2 pairs of endings, and has a work of separation of 1.20 J/m² for this one", "InI ends, before relaxing and in one cell of its face, in In, I at 0.6 Å", "Sc₂O₃ ends, before relaxing and in one cell of its face, in O, Sc₂ at 1.2 Å, Sc₂ at 1.5 Å, O₇ at 2.3 Å (the cut goes through a plane of O₈, and leaves it partly filled, with O)"], "other_endings": ["in the same DFT with Sc₂O₃ ending in O₂, Sc₂ at 1.2 Å, Sc₂ at 1.5 Å, O₆ at 2.3 Å (the cut goes through a plane of O₈, and leaves it partly filled, with O₂), which ranks 0.33 J/m² behind: valence offset −3.06 eV, conduction offset +1.21 eV, dipole +0.11 eV and work of separation 0.69 J/m², with a bare ionisation energy of 7.86 eV for Sc₂O₃ and O–In nearest across (its joined cell's furthest atom, of In, moved 2.27 Å; less sure, for a rearranged joined cell)"], "bonding": "shortest distance across 2.17 Å (O–In, the film's atom first); contacts within 1.17 times their covalent radii and 0.7 Å of both atoms' shortest: O–In 6.6 per nm² at 2.17–2.41 Å, Sc–I 6.6 per nm² at 2.92–3.44 Å, Sc–In 1.1 per nm² at 3.45 Å", "structure": {"cell_A": [[9.422, 0.0, 0.0], [0.0, 9.704, 0.0], [0.0, 0.0, 60.48]], "symbols": "In I I In In I I In In I I In In I I In In I I In In I I In In I I In In I I In In I I In In I I In In I I In In I I In In I I In In I I In In I I In In I I In O Sc Sc Sc Sc O O O O O O O O O O O Sc Sc Sc Sc Sc Sc Sc Sc O O O O O O O O O O O O Sc Sc Sc Sc Sc Sc Sc Sc O O O O O O O O O O O O Sc Sc Sc Sc Sc Sc Sc Sc O O O O O O O O O O O O Sc Sc Sc Sc Sc Sc Sc Sc O O O O O O O O O O O O Sc Sc Sc Sc Sc Sc Sc Sc O O O O O O O O O O O O Sc Sc Sc Sc Sc Sc Sc Sc O O O O O O O O O O O O Sc Sc Sc Sc Sc Sc Sc Sc O O O O O O O O O O O Sc Sc Sc Sc O", "substrate_atoms": 64, "positions_from_the_learned_potential_A": [[1.19, 4.85, 7.43], [3.54, 2.43, 8.0], [1.18, 0.0, 10.64], [3.53, 2.42, 11.22], [1.18, 2.43, 13.73], [3.53, 4.85, 14.32], [1.18, 2.43, 16.94], [3.53, 0.0, 17.53], [1.18, 4.85, 20.05], [3.53, 2.43, 20.64], [1.18, 0.0, 23.26], [3.53, 2.43, 23.84], [1.14, 2.23, 26.39], [3.1, 4.62, 27.39], [2.92, 2.26, 30.67], [4.7, 8.87, 31.47], [1.19, 9.7, 7.43], [3.54, 7.28, 8.0], [1.18, 4.85, 10.64], [3.53, 7.27, 11.22], [1.18, 7.28, 13.73], [3.53, 9.7, 14.32], [1.18, 7.28, 16.94], [3.53, 4.85, 17.53], [1.18, 9.7, 20.05], [3.53, 7.28, 20.64], [1.18, 4.85, 23.26], [3.53, 7.28, 23.84], [1.2, 7.04, 26.25], [3.68, 0.11, 26.8], [1.63, 7.93, 29.32], [2.96, 6.01, 31.79], [5.9, 4.85, 7.43], [8.25, 2.43, 8.0], [5.89, 0.0, 10.64], [8.24, 2.42, 11.22], [5.89, 2.43, 13.73], [8.24, 4.85, 14.32], [5.89, 2.43, 16.94], [8.24, 0.0, 17.53], [5.89, 4.85, 20.05], [8.24, 2.43, 20.64], [5.89, 0.0, 23.26], [8.24, 2.43, 23.84], [5.91, 2.2, 26.33], [8.37, 4.88, 26.82], [6.8, 2.75, 29.94], [0.34, 1.0, 29.14], [5.9, 9.7, 7.43], [8.25, 7.28, 8.0], [5.89, 4.85, 10.64], [8.24, 7.27, 11.22], [5.89, 7.28, 13.73], [8.24, 9.7, 14.32], [5.89, 7.28, 16.94], [8.24, 4.85, 17.53], [5.89, 9.7, 20.05], [8.24, 7.28, 20.64], [5.89, 4.85, 23.26], [8.24, 7.28, 23.84], [5.78, 6.9, 26.6], [7.87, 9.4, 26.84], [6.45, 6.7, 29.86], [1.06, 4.56, 29.93], [1.78, 2.44, 53.05], [2.73, 6.25, 51.83], [2.97, 1.46, 51.88], [5.54, 8.3, 51.53], [0.58, 3.15, 51.65], [3.75, 9.36, 51.29], [8.62, 1.9, 50.92], [2.22, 4.66, 51.02], [6.9, 7.05, 50.96], [1.52, 7.3, 50.85], [4.31, 2.35, 50.83], [6.2, 4.18, 50.77], [9.04, 4.57, 50.54], [6.43, 9.53, 50.39], [1.76, 2.04, 50.38], [4.25, 6.84, 50.79], [3.11, 3.45, 49.53], [7.6, 3.35, 49.77], [7.58, 8.12, 49.42], [2.93, 8.28, 49.57], [5.77, 5.67, 49.73], [0.24, 1.1, 49.42], [5.05, 1.03, 49.52], [0.85, 5.72, 49.55], [6.47, 1.97, 48.52], [8.92, 6.82, 48.53], [4.25, 4.85, 48.56], [1.75, 9.62, 48.6], [6.3, 7.26, 48.21], [4.33, 9.18, 48.29], [1.65, 4.33, 48.24], [9.06, 2.45, 48.17], [2.14, 7.0, 48.19], [6.89, 4.62, 48.18], [3.88, 2.17, 48.12], [8.58, 9.48, 48.23], [0.65, 8.21, 47.39], [5.4, 3.44, 47.39], [7.7, 1.3, 47.02], [3.0, 0.64, 47.05], [3.0, 5.49, 47.06], [7.67, 6.1, 47.03], [0.64, 3.4, 46.68], [5.33, 8.24, 46.69], [8.56, 4.65, 45.93], [3.85, 6.99, 45.93], [6.85, 9.5, 45.93], [2.14, 2.14, 45.93], [4.36, 4.34, 45.85], [6.34, 2.45, 45.85], [9.06, 7.31, 45.86], [1.63, 9.18, 45.86], [4.23, 9.63, 45.51], [1.76, 4.78, 45.51], [6.47, 6.86, 45.51], [8.94, 2.0, 45.51], [7.7, 8.25, 44.53], [2.99, 8.25, 44.53], [2.99, 3.39, 44.53], [7.71, 3.39, 44.53], [0.98, 0.96, 44.53], [5.0, 5.82, 44.53], [0.29, 5.82, 44.53], [5.7, 0.97, 44.53], [1.76, 6.86, 43.54], [4.23, 2.0, 43.54], [8.94, 9.63, 43.54], [6.47, 4.78, 43.54], [1.62, 2.45, 43.2], [9.07, 4.34, 43.2], [6.34, 9.18, 43.2], [4.35, 7.3, 43.2], [6.85, 2.14, 43.12], [2.13, 9.5, 43.12], [8.56, 6.99, 43.12], [3.85, 4.65, 43.12], [5.35, 3.39, 42.36], [0.64, 8.24, 42.36], [2.99, 6.16, 42.0], [7.7, 5.48, 42.01], [7.7, 0.63, 42.0], [2.99, 1.3, 42.01], [5.35, 8.24, 41.65], [0.64, 3.39, 41.65], [3.85, 9.5, 40.89], [8.56, 2.13, 40.89], [2.14, 4.65, 40.89], [6.85, 6.99, 40.89], [9.07, 9.19, 40.81], [1.62, 7.3, 40.81], [4.35, 2.45, 40.81], [6.35, 4.33, 40.81], [8.94, 4.78, 40.47], [6.47, 9.63, 40.47], [1.76, 2.0, 40.47], [4.23, 6.86, 40.47], [2.99, 3.39, 39.48], [7.7, 3.39, 39.48], [7.7, 8.24, 39.48], [3.0, 8.24, 39.48], [5.69, 5.82, 39.48], [0.29, 0.97, 39.48], [5.0, 0.97, 39.48], [0.98, 5.82, 39.48], [6.47, 2.01, 38.5], [8.94, 6.85, 38.5], [4.23, 4.78, 38.5], [1.76, 9.63, 38.5], [6.33, 7.3, 38.16], [4.36, 9.19, 38.16], [1.63, 4.33, 38.15], [9.06, 2.45, 38.15], [2.14, 6.99, 38.08], [6.85, 4.65, 38.08], [3.85, 2.13, 38.08], [8.56, 9.5, 38.08], [0.62, 8.23, 37.34], [5.37, 3.4, 37.35], [7.7, 1.29, 36.98], [3.0, 0.62, 37.0], [3.01, 5.52, 37.0], [7.7, 6.15, 36.97], [0.62, 3.41, 36.63], [5.32, 8.22, 36.62], [8.57, 4.66, 35.86], [3.83, 6.99, 35.8], [6.84, 9.46, 35.88], [2.09, 2.12, 35.79], [4.43, 4.4, 35.81], [6.36, 2.46, 35.81], [9.05, 7.3, 35.74], [1.62, 9.17, 35.81], [4.2, 9.61, 35.46], [1.78, 4.81, 35.46], [6.45, 6.8, 35.42], [8.93, 2.02, 35.42], [7.63, 8.18, 34.43], [2.97, 8.26, 34.37], [3.14, 3.45, 34.65], [7.73, 3.4, 34.48], [0.97, 0.84, 34.57], [4.99, 5.89, 34.36], [0.35, 5.85, 34.43], [5.67, 0.95, 34.54], [1.64, 6.99, 33.38], [4.25, 2.08, 33.69], [8.87, 9.61, 33.55], [6.43, 4.75, 33.24], [9.12, 4.31, 33.18], [6.31, 9.21, 33.15], [4.3, 7.31, 33.08], [6.83, 2.14, 33.13], [2.04, 9.62, 33.12], [8.47, 6.99, 32.91], [3.83, 4.59, 33.15], [5.16, 3.24, 32.42], [0.62, 8.51, 32.26], [7.91, 5.34, 32.02], [7.57, 0.63, 32.08], [9.05, 0.07, 30.93]], "relaxed_positions_A": [[1.19, 4.85, 7.43], [3.54, 2.43, 8.0], [1.18, 0.0, 10.64], [3.53, 2.42, 11.22], [1.18, 2.43, 13.73], [3.53, 4.85, 14.32], [1.18, 2.43, 16.94], [3.53, 0.0, 17.53], [1.18, 4.85, 20.05], [3.53, 2.43, 20.64], [1.18, 0.0, 23.26], [3.53, 2.43, 23.84], [1.19, 2.24, 26.35], [3.13, 4.67, 27.44], [2.9, 2.3, 30.74], [4.7, 8.85, 31.43], [1.19, 9.7, 7.43], [3.54, 7.28, 8.0], [1.18, 4.85, 10.64], [3.53, 7.27, 11.22], [1.18, 7.28, 13.73], [3.53, 9.7, 14.32], [1.18, 7.28, 16.94], [3.53, 4.85, 17.53], [1.18, 9.7, 20.05], [3.53, 7.28, 20.64], [1.18, 4.85, 23.26], [3.53, 7.28, 23.84], [1.16, 7.09, 26.19], [3.71, 0.1, 26.91], [1.5, 7.91, 29.3], [2.98, 6.02, 31.74], [5.9, 4.85, 7.43], [8.25, 2.43, 8.0], [5.89, 0.0, 10.64], [8.24, 2.42, 11.22], [5.89, 2.43, 13.73], [8.24, 4.85, 14.32], [5.89, 2.43, 16.94], [8.24, 0.0, 17.53], [5.89, 4.85, 20.05], [8.24, 2.43, 20.64], [5.89, 0.0, 23.26], [8.24, 2.43, 23.84], [5.86, 2.22, 26.26], [8.4, 4.86, 26.86], [6.83, 2.77, 29.99], [0.35, 1.03, 29.15], [5.9, 9.7, 7.43], [8.25, 7.28, 8.0], [5.89, 4.85, 10.64], [8.24, 7.27, 11.22], [5.89, 7.28, 13.73], [8.24, 9.7, 14.32], [5.89, 7.28, 16.94], [8.24, 4.85, 17.53], [5.89, 9.7, 20.05], [8.24, 7.28, 20.64], [5.89, 4.85, 23.26], [8.24, 7.28, 23.84], [5.8, 6.97, 26.55], [7.88, 9.44, 26.88], [6.54, 6.74, 29.9], [1.05, 4.59, 29.82], [1.78, 2.43, 53.08], [2.73, 6.24, 51.87], [2.97, 1.46, 51.92], [5.54, 8.29, 51.56], [0.58, 3.14, 51.68], [3.75, 9.35, 51.32], [8.62, 1.89, 50.95], [2.22, 4.65, 51.05], [6.9, 7.04, 50.99], [1.52, 7.29, 50.88], [4.31, 2.35, 50.86], [6.2, 4.18, 50.8], [9.04, 4.56, 50.57], [6.43, 9.52, 50.42], [1.76, 2.03, 50.42], [4.26, 6.84, 50.82], [3.11, 3.44, 49.56], [7.6, 3.34, 49.8], [7.58, 8.11, 49.45], [2.93, 8.28, 49.6], [5.77, 5.66, 49.76], [0.24, 1.09, 49.45], [5.06, 1.02, 49.55], [0.85, 5.71, 49.58], [6.48, 1.96, 48.55], [8.92, 6.81, 48.56], [4.26, 4.84, 48.59], [1.75, 9.61, 48.63], [6.3, 7.26, 48.24], [4.33, 9.17, 48.32], [1.65, 4.32, 48.27], [9.06, 2.44, 48.2], [2.15, 6.99, 48.22], [6.89, 4.61, 48.21], [3.88, 2.16, 48.15], [8.58, 9.47, 48.26], [0.65, 8.21, 47.42], [5.4, 3.43, 47.43], [7.7, 1.3, 47.05], [3.0, 0.63, 47.08], [3.0, 5.48, 47.09], [7.67, 6.09, 47.06], [0.64, 3.39, 46.72], [5.33, 8.23, 46.73], [8.56, 4.64, 45.97], [3.85, 6.98, 45.96], [6.85, 9.49, 45.96], [2.14, 2.13, 45.97], [4.36, 4.33, 45.89], [6.34, 2.44, 45.89], [9.07, 7.3, 45.89], [1.64, 9.18, 45.89], [4.23, 9.62, 45.54], [1.76, 4.77, 45.54], [6.47, 6.85, 45.55], [8.94, 1.99, 45.54], [7.71, 8.24, 44.56], [3.0, 8.24, 44.56], [3.0, 3.38, 44.56], [7.71, 3.38, 44.56], [0.99, 0.96, 44.56], [5.0, 5.81, 44.56], [0.29, 5.81, 44.56], [5.7, 0.96, 44.56], [1.76, 6.85, 43.57], [4.23, 1.99, 43.57], [8.94, 9.62, 43.57], [6.47, 4.77, 43.57], [1.63, 2.44, 43.23], [9.08, 4.33, 43.23], [6.35, 9.18, 43.23], [4.35, 7.29, 43.23], [6.85, 2.13, 43.15], [2.14, 9.49, 43.15], [8.56, 6.98, 43.15], [3.85, 4.64, 43.15], [5.35, 3.38, 42.39], [0.64, 8.24, 42.39], [2.99, 6.15, 42.04], [7.71, 5.47, 42.04], [7.7, 0.62, 42.04], [3.0, 1.29, 42.04], [5.35, 8.23, 41.68], [0.64, 3.38, 41.68], [3.85, 9.49, 40.92], [8.56, 2.12, 40.92], [2.14, 4.64, 40.92], [6.85, 6.98, 40.92], [9.07, 9.18, 40.84], [1.63, 7.29, 40.84], [4.35, 2.44, 40.84], [6.35, 4.32, 40.84], [8.94, 4.77, 40.5], [6.47, 9.62, 40.5], [1.76, 2.0, 40.5], [4.23, 6.85, 40.5], [3.0, 3.38, 39.52], [7.71, 3.38, 39.51], [7.71, 8.23, 39.51], [3.0, 8.24, 39.51], [5.7, 5.81, 39.51], [0.29, 0.96, 39.51], [5.01, 0.96, 39.52], [0.99, 5.81, 39.51], [6.47, 2.0, 38.53], [8.94, 6.85, 38.53], [4.23, 4.77, 38.53], [1.76, 9.62, 38.53], [6.34, 7.29, 38.19], [4.36, 9.18, 38.19], [1.63, 4.32, 38.19], [9.07, 2.44, 38.19], [2.14, 6.98, 38.11], [6.85, 4.64, 38.11], [3.85, 2.12, 38.11], [8.56, 9.49, 38.11], [0.62, 8.22, 37.35], [5.37, 3.39, 37.37], [7.71, 1.29, 36.99], [3.0, 0.61, 37.0], [3.01, 5.51, 37.0], [7.71, 6.15, 36.98], [0.63, 3.4, 36.64], [5.32, 8.21, 36.63], [8.57, 4.65, 35.89], [3.83, 6.98, 35.82], [6.85, 9.45, 35.9], [2.1, 2.12, 35.81], [4.42, 4.38, 35.83], [6.36, 2.45, 35.85], [9.06, 7.29, 35.78], [1.62, 9.16, 35.84], [4.21, 9.61, 35.5], [1.77, 4.81, 35.49], [6.46, 6.79, 35.45], [8.94, 2.01, 35.45], [7.64, 8.18, 34.44], [2.98, 8.25, 34.37], [3.13, 3.45, 34.65], [7.73, 3.4, 34.49], [0.98, 0.83, 34.57], [5.0, 5.88, 34.36], [0.35, 5.84, 34.44], [5.69, 0.94, 34.56], [1.66, 6.98, 33.4], [4.27, 2.09, 33.74], [8.88, 9.59, 33.58], [6.45, 4.73, 33.27], [9.13, 4.29, 33.22], [6.32, 9.19, 33.18], [4.33, 7.32, 33.11], [6.84, 2.12, 33.16], [2.05, 9.6, 33.14], [8.49, 6.96, 32.95], [3.83, 4.6, 33.16], [5.17, 3.23, 32.43], [0.62, 8.5, 32.26], [7.93, 5.31, 32.04], [7.57, 0.62, 32.09], [9.08, 0.09, 30.98]], "largest_force_eV_per_A": 0.017}, "notes_on_the_results": {"warnings": ["In the slab of Sc₂O₃, the elements' potentials have shifted from the bulk's by amounts that differ by 0.27 eV, and their mean places its edges.", "Alone, the slab of Sc₂O₃ has states deep in its gap, as a face that isn't fully reconstructed does. Its bare levels, the dipole and the work may therefore be far from a real surface's, and so may the line-up where the crystals hardly bond.", "The joined cell has rearranged, moving an atom of In in InI by 2.3 Å, and another search could end elsewhere."]}, "run_times": ["structure search with the learned potential PET-MAD and D3 (224 atoms): 1,082 s on 16 vCPUs (AMD EPYC).", "r²SCAN+rVV10 potentials and edges of a bulk crystal in our DFT code, 2 runs (4 to 40 atoms): 4 to 10 s each on 16 vCPUs (AMD EPYC, Intel Xeon).", "HSE06 band edges of a bulk crystal in our DFT code (4 atoms): 8 s on 16 vCPUs (AMD EPYC).", "HSE06 band edges of a bulk crystal in our DFT code (40 atoms): 41 s on 60 vCPUs (AMD EPYC).", "r²SCAN+rVV10 relaxation of a slab in our DFT code, 5 runs (64 to 224 atoms): 41 to 2,094 s each on 16 vCPUs (Intel Xeon).", "r²SCAN+rVV10 single point of a slab in our DFT code, 5 runs (64 to 224 atoms): 32 to 509 s each on 16 vCPUs (Intel Xeon)."]}